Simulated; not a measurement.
{"formula": "Au4GeP10", "space_group": "R3m", "property": "orbital make-up of the electronic states", "method": {"name": "r²SCAN, with Löwdin's projections of the states", "program": "our DFT code", "known_error": "In our tests on 61 crystals, our DFT code and VASP agreed within 0.05 eV on a centre and 1 point on a share nine times in ten, but another choice of orbitals often changes a share by 10 to 60% of itself, and typically moves a centre by 0.1 eV, or by 0.3 for an early metal's d and 0.7 for a metal's p."}, "notes": ["Our DFT code projects the states on free atoms' orbitals, made orthogonal by Löwdin's method, and our own script averages over energy, so counts and shares are approximate.", "A shell's centre is the mean energy of the middle 80% of its filled states, over all its element's atoms, and its marks are the means around their 10% and 90% points. Its count includes its share of the bonds, so a formally empty shell has one too.", "Energies are from the Fermi level, and states are counted down to −12 eV, or −17 for Ge 4s, Ge 4p and P 3p. A shell may have gaps between its marks, so its centre is a mean and needn't be a level. Weight in a distant band can pull a mark far out, and the centre too.", "Densities of states are of both spins, and are converged to about 5%, except beside narrow peaks and in dips. Those at the Fermi level are averaged over about 0.1 eV, so beside a steep edge they take in its tail.", "The rest of the states lies in shells that aren't named, such as most elements' outer s, or in no orbital, as between the atoms. Most metals' empty p shells aren't projected on, so their neighbours' counts and shares take in part of that weight.", "These states are calculated without spin–orbit coupling, which would split Au 5d."], "structure": {"cell": {"a": 7.347, "c": 18.295}, "sites": [["Au", "3a", 0, 0, 0], ["Au", "9b", 0.132, 0.868, 0.4663], ["Ge", "3a", 0, 0, 0.5824], ["P", "3a", 0, 0, 0.1296], ["P", "9b", 0.1613, 0.8387, 0.3302], ["P", "9b", 0.1713, 0.8287, 0.8338], ["P", "9b", 0.1737, 0.8263, 0.9533]], "relaxed_in": "r²SCAN", "starting_structure": "a guess, made by putting other elements into a structure that a learned potential had relaxed, and scaling its cell"}, "values": {"filled_shells": {"Au 5d": {"electrons_per_atom": 9.5, "centre_eV": -5.03, "lower_mark_eV": -6.7, "upper_mark_eV": -2.8}, "Ge 4s": {"electrons_per_atom": 1.6, "centre_eV": -8.75, "lower_mark_eV": -11.5, "upper_mark_eV": -2.7}, "Ge 4p": {"electrons_per_atom": 2.5, "centre_eV": -4.35, "lower_mark_eV": -9.0, "upper_mark_eV": -1.6}, "P 3p": {"electrons_per_atom": 3.5, "centre_eV": -5.08, "lower_mark_eV": -10.4, "upper_mark_eV": -1.3}}, "states_at_the_fermi_level_per_eV_per_atom": 0.098, "mean_states_per_eV_per_atom_in_ranges_from_the_fermi_level": {"−1.5 to 0 eV": 0.31, "−0.3 to 0 eV": 0.1, "0 to 0.3 eV": 0.11, "0 to 1.5 eV": 0.19}, "shares_at_the_fermi_level_percent": {"P 3p": 51, "Au 5d": 19, "Ge 4p": 6, "Ge 4s": 6, "the rest": 18}, "states_at_the_fermi_level_per_eV_per_atom_of_its_element": {"Au 5d": 0.071, "Ge 4s": 0.083, "Ge 4p": 0.087, "P 3p": 0.075}}, "ground_state": {"method": "r²SCAN", "program": "our DFT code", "energy_above_hull_meV_per_atom": 35, "magnetic_order": "none"}, "notes_on_the_results": {"notes": ["Within 1.5 eV of the Fermi level the density of states, per eV and atom and averaged over about 0.1 eV, is highest (0.52) at −1.45 eV. Within 1.5 eV of the Fermi level it is lowest (0.048) at +0.90 eV."]}, "run_times": {"this_property": ["Our DFT code, r²SCAN single point with density of states (15 atoms, 6×6×6 k-mesh, 11×11×11 k-mesh for the density of states): 50 s on 16 vCPUs (AMD EPYC)."]}}